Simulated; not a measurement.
{"formula": "Sc3Mg2In", "space_group": "P-3m1", "property": "altermagnetism and spin splitting", "method": {"name": "r²SCAN", "program": "dft", "known_error": "Its classing of a given order agreed with a second analysis for all 137 antiferromagnets in our tests, so it is as sure as the calculated order and structure."}, "caution": "The crystal's structure or ground state is in some doubt; see the notes after the results.", "values": {"is_altermagnet": false, "largest_spin_moment_within_a_sphere_μB": 0.2}, "structure": {"cell": {"a": 5.041, "c": 6.185}, "sites": [["Sc", "1a", 0, 0, 0], ["Sc", "2d", "1/3", "2/3", 0.3343], ["Mg", "2d", "1/3", "2/3", 0.8443], ["In", "1b", 0, 0, 0.5]], "relaxed_in": "r²SCAN", "starting_structure": "a guess, made by putting other elements into another crystal's structure, and relaxing or resizing it with learned potentials"}, "ground_state": {"method": "r²SCAN", "program": "dft", "energy_above_hull_meV_per_atom": 6, "magnetic_order": "antiferromagnetic", "kind_of_order_is_decided_in_this_method": false}, "notes_on_the_results": {"notes": ["In the calculated order, spins are opposed in 1/3 of the Sc2–Sc2 pairs at 3.56 Å and in 1/3 of the Sc1–Sc2 pairs at 3.57 Å. An element's sites are numbered as they come in the structure. The real crystal's pattern can be another.", "It isn't an altermagnet, since a translation takes one spin's atoms to the other's, which makes the two spins' bands the same at every k-point. None of the orders that were searched is one.", "The remaining notes are on the crystal's structure and ground state.", "Learned potentials relaxed some other structures of this formula and put them higher, and DFT didn't calculate them, so one may still be lower.", "The magnetic order is undecided, since the lowest states are too close to rank with confidence. DFT often gives a metal weak moments that the real one lacks, so this one's may not be real.", "In its magnetic order, a distortion strains the crystal by up to 1.1%, which is averaged out in the structure that is given."]}}